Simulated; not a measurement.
{"material": "P6/mmm YSi₂(10-10) on Pnnm In₄Se₃(010)", "family": "metals on semiconductors and insulators", "design": {"substrate": "In4Se3", "film": "YSi2 P6/mmm", "fit": 1}, "method": "One abrupt interface between two stoichiometric slabs in vacuum, at 0 K, with the film strained to the substrate. Indices are on the axes of each space group's standard setting. Each crystal was relaxed beforehand in r²SCAN+rVV10 in VASP. The learned potential PET-MAD ranked its faces and endings, and with D3 chose the arrangement, and but for magnetic metals and some other magnets set the film's thinning and inner displacements and each slab's far face, which DFT holds as they are. r²SCAN+rVV10 in our DFT code (PAW, 480 eV, dipole correction) relaxed up to 6 Å on each side of the interface, and the same atoms of each slab alone, for up to three pairs of endings. The values are those of the pair with the highest work of separation less the cost of its two cuts, which is the potential's less what the bare slabs gain in DFT. Band edges are those of the unstrained bulk crystals in HSE06, plus any spin–orbit shift from r²SCAN in VASP, lined up by the atoms' potentials in each slab's middle, and followed to the interface along any field there.", "check_against_measurements": {"summary": "The barriers were compared with published measurements on 249 pairs, whatever face was measured and with a pair's two barriers related by its measured gap, and were 0.45 eV off for electrons and 0.53 for holes (root mean square), with the largest misses on wide gaps. Their differences between two substrates under one metal beat predicting none, though for electrons only narrowly without the gaps of over 5 eV, but those between two metals on one substrate didn't: they were 0.44 eV off against 0.38, though 70% of those measured at 0.2 eV or more had the right sign. The works were compared with those of 62 pairs, mostly from liquid drops on ceramics or glass and then raised by 28% (the median by which the solid metals' calculated surface energies exceed their liquids' measured surface tensions), and were 0.76 J/m² too high on average, most of all on nitrides, SiC and diamond, and their differences were worse than predicting none (1.04 against 0.54 J/m²). The dipole is unchecked. Where two metals' barriers were calculated to differ by 0.65 eV or more, the measured difference was typically a third of that, so a ranking of metals is the calculation's, and may not hold in real contacts. The 25 electron barriers that were calculated at 0.6 eV or less, with 1.5 eV or more for holes, were 0.5 eV too low on average. About a fifth of the library was added after this comparison: most of its magnets, ordered alloys and semimetals, every crystal of over 24 atoms, and those with Pr, Nd or a noble gas. Eleven electron barriers with those metals, seven of them Cr's, were then 0.77 eV off, or 0.43 without Cr on BN, which was 2.2 eV too low. Three more were stopped unfinished.", "properties": {"electron barrier": {"bar": "missed, with an error in a change of substrate of 0.63 eV, against a bar of 0.40 and 1.31 for predicting no change", "least_change_taken_as_resolved": "0.65 eV"}, "hole barrier": {"bar": "missed, with an error in a change of substrate of 0.80 eV, against a bar of 0.40 and 1.71 for predicting no change", "least_change_taken_as_resolved": "0.8 eV"}}, "failed": {"a barrier's change between two metals on one substrate": "an error of 0.44 eV, against a bar of 0.40 and 0.38 for predicting no change", "work of separation": "an error in a change of 1.04 J/m², against a bar of 0.45 and 0.54 for predicting no change"}}, "known_limit": "Against measurements of liquid metals on crystals with a gap, this method's works of separation did worse than predicting no change. They are those of ideal, clean faces, and can be many times the measured ones, above all on diamond, SiC and nitrides.", "warnings": ["Only those faces of In₄Se₃ that have small cells were tried, so it may have one of lower energy.", "Nothing tests how far the two crystals would react in time, or whether this interface could be grown. Other faces, endings or oxygen contents can give very different values."], "substrate": {"formula": "In4Se3", "space_group": "Pnnm", "lattice_lengths_A": [12.372, 15.444, 4.085], "face": "(010)", "cells_in_the_ending": 1, "outer_planes_before_relaxing": "InSe, In at 1.7 Å, Se at 2.6 Å", "on_the_relaxed_bare_face": "each element's outermost atom lies at a depth of 0.0 Å for Se and 0.4 Å for In", "hse06_gap_eV": 0.62, "r2scan_rvv10_gap_without_spin_orbit_coupling_eV": 0.45, "spin_orbit_coupling_included": true, "bare_ionisation_energy_eV": 4.86, "bare_electron_affinity_eV": 4.23}, "film": {"formula": "YSi2", "space_group": "P6/mmm", "lattice_lengths_A": [4.067, 4.067, 3.975], "face": "(10-10)", "cells_in_the_ending": 1, "outer_planes_before_relaxing": "Si, Y at 1.2 Å, Si at 2.3 Å", "on_the_relaxed_bare_face": "each element's outermost atom lies at a depth of 0.0 Å for Si and 1.1 Å for Y", "note": "The lattice lengths are the unstrained crystal's, and the bare levels the strained film's.", "bare_work_function_eV": 4.67}, "fit": "3 cells of YSi₂(10-10) on 1 of In₄Se₃(010), with [0001] along [001], in 50.5 Å² and 78 atoms; the film is strained by +2.8% and +1.4% in the plane and −1.8% along its normal", "values": {"electron_barrier_eV": 0.43, "hole_barrier_eV": 0.2, "work_of_separation_J_per_m2": 0.51, "shortest_distance_across_A": 2.94, "interface_dipole_eV": 0.01}, "standard_errors": {}, "definitions": {"electron_barrier_eV": "The substrate's conduction edge less the Fermi level.", "hole_barrier_eV": "The Fermi level less the substrate's valence edge.", "work_of_separation_J_per_m2": "The energy to part the interface into two relaxed slabs, with the film still strained.", "shortest_distance_across_A": "The shortest distance between an atom of the substrate and one of the film.", "interface_dipole_eV": "How far joining raises the film's levels against the substrate's, from where a common vacuum level puts them."}, "search": ["the learned potential PET-MAD, with D3's dispersion, relaxed 32 placings, and has a work of separation of 0.49 J/m² for this one", "In₄Se₃ ends, before relaxing and in one cell of its face, in InSe, In at 1.7 Å, Se at 2.6 Å", "YSi₂ ends, before relaxing and in one cell of its face, in Si, Y at 1.2 Å, Si at 2.3 Å"], "other_endings": [], "bonding": "shortest distance across 2.94 Å (Si–In, the film's atom first); contacts within 1.17 times their covalent radii and 0.7 Å of both atoms' shortest: Si–In 4.0 per nm² at 2.94 Å, Y–Se 2.0 per nm² at 3.01 Å, Y–In 2.0 per nm² at 3.29 Å", "structure": {"cell_A": [[4.085, 0.0, 0.0], [0.0, 12.372, 0.0], [0.0, 0.0, 53.76]], "symbols": "In Se In Se In In Se Se In In Se In Se In In Se In Se In In Se Se In In Se In Se In In Se In Se In In Se Se In In Se In Se In Si Y Si Si Y Si Si Y Si Si Y Si Si Y Si Si Y Si Si Y Si Si Y Si Si Y Si Si Y Si Si Y Si Si Y Si", "substrate_atoms": 42, "positions_from_the_learned_potential_A": [[4.08, 11.02, 7.26], [4.08, 8.15, 6.89], [2.04, 7.89, 8.52], [2.04, 10.44, 9.57], [2.05, 6.51, 10.94], [4.08, 10.43, 11.4], [2.05, 1.74, 11.42], [0.01, 7.88, 12.18], [2.04, 4.15, 12.47], [0.01, 0.52, 12.72], [0.0, 4.32, 14.22], [2.04, 7.49, 14.58], [2.04, 10.44, 14.59], [0.0, 1.78, 15.18], [0.0, 10.59, 16.26], [2.04, 1.93, 16.86], [2.04, 4.88, 16.86], [0.0, 8.05, 17.22], [0.0, 12.06, 18.61], [2.04, 8.18, 18.98], [0.0, 4.46, 19.25], [2.04, 10.65, 19.91], [0.0, 1.99, 20.19], [2.04, 5.87, 20.55], [2.04, 1.87, 21.94], [0.0, 11.07, 22.3], [0.0, 8.11, 22.31], [2.04, 4.41, 22.91], [2.04, 7.97, 23.98], [0.0, 4.26, 24.58], [0.0, 1.3, 24.59], [2.04, 10.51, 24.94], [2.04, 6.68, 26.45], [4.08, 10.32, 26.68], [2.05, 1.78, 26.96], [4.08, 7.95, 27.74], [2.03, 4.31, 27.94], [0.01, 0.36, 28.12], [4.07, 4.33, 29.73], [4.08, 1.74, 30.5], [2.04, 1.77, 32.16], [2.06, 4.59, 32.36], [4.08, 10.08, 46.87], [2.04, 12.14, 45.79], [0.0, 1.83, 44.59], [4.08, 12.13, 43.43], [2.04, 1.83, 42.24], [4.08, 12.14, 41.12], [4.08, 10.08, 40.0], [2.04, 12.15, 38.87], [0.0, 1.82, 37.68], [0.0, 12.13, 36.53], [2.04, 1.75, 35.13], [0.0, 12.06, 34.26], [4.08, 5.95, 46.87], [2.04, 8.02, 45.79], [0.0, 10.07, 44.59], [4.08, 8.01, 43.43], [2.04, 10.08, 42.24], [4.08, 8.02, 41.12], [4.08, 5.95, 40.0], [2.04, 8.01, 38.88], [0.0, 10.08, 37.7], [4.08, 8.02, 36.54], [2.04, 10.06, 35.34], [4.08, 8.02, 34.27], [4.08, 1.83, 46.87], [2.04, 3.89, 45.79], [0.0, 5.95, 44.59], [4.08, 3.89, 43.43], [2.04, 5.95, 42.24], [4.08, 3.89, 41.12], [4.08, 1.83, 40.0], [2.04, 3.88, 38.87], [0.01, 5.96, 37.69], [4.07, 3.89, 36.55], [2.04, 6.02, 35.33], [0.01, 3.91, 34.28]], "relaxed_positions_A": [[4.08, 11.02, 7.26], [4.08, 8.15, 6.89], [2.04, 7.89, 8.52], [2.04, 10.44, 9.57], [2.05, 6.51, 10.94], [4.08, 10.43, 11.4], [2.05, 1.74, 11.42], [0.01, 7.88, 12.18], [2.04, 4.15, 12.47], [0.01, 0.52, 12.72], [0.0, 4.32, 14.22], [2.04, 7.49, 14.58], [2.04, 10.44, 14.59], [0.0, 1.78, 15.18], [0.0, 10.59, 16.26], [2.04, 1.93, 16.86], [2.04, 4.88, 16.86], [0.0, 8.05, 17.22], [0.0, 12.06, 18.61], [2.04, 8.18, 18.98], [0.0, 4.46, 19.25], [2.04, 10.65, 19.91], [0.0, 1.99, 20.19], [2.04, 5.87, 20.55], [2.04, 1.87, 21.94], [0.0, 11.07, 22.3], [0.0, 8.11, 22.31], [2.04, 4.41, 22.91], [2.04, 7.97, 23.98], [0.0, 4.26, 24.58], [0.0, 1.3, 24.59], [2.04, 10.51, 24.94], [2.04, 6.72, 26.48], [4.09, 10.33, 26.68], [2.04, 1.81, 26.99], [4.08, 7.97, 27.78], [2.04, 4.34, 27.95], [-0.0, 0.37, 28.13], [4.08, 4.33, 29.75], [4.08, 1.74, 30.52], [2.04, 1.9, 32.18], [2.04, 4.73, 32.34], [4.08, 10.06, 46.8], [2.04, 12.12, 45.73], [0.0, 1.81, 44.53], [4.09, 12.11, 43.37], [2.04, 1.81, 42.17], [4.09, 12.12, 41.06], [4.09, 10.06, 39.94], [2.04, 12.13, 38.84], [0.0, 1.8, 37.6], [0.0, 12.12, 36.49], [2.04, 1.76, 35.18], [0.0, 12.02, 34.24], [4.08, 5.93, 46.8], [2.04, 8.0, 45.73], [0.0, 10.05, 44.53], [4.09, 7.99, 43.37], [2.04, 10.06, 42.17], [4.09, 8.0, 41.06], [4.09, 5.93, 39.94], [2.04, 8.0, 38.84], [0.0, 10.07, 37.64], [4.09, 8.01, 36.51], [2.04, 10.04, 35.37], [4.09, 7.98, 34.25], [4.08, 1.81, 46.8], [2.04, 3.87, 45.73], [0.0, 5.93, 44.53], [4.09, 3.87, 43.37], [2.04, 5.93, 42.17], [4.09, 3.87, 41.06], [4.09, 1.81, 39.94], [2.04, 3.86, 38.83], [0.0, 5.95, 37.63], [4.08, 3.88, 36.53], [2.04, 5.97, 35.38], [0.0, 3.91, 34.28]], "largest_force_eV_per_A": 0.027}, "run_times": ["structure search with the learned potential PET-MAD and D3 (78 atoms): 138 s on 16 vCPUs (AMD EPYC).", "r²SCAN+rVV10 potentials and edges of a bulk crystal in our DFT code (28 atoms): 11 s on 16 vCPUs (AMD EPYC).", "HSE06 band edges of a bulk crystal in our DFT code (28 atoms): 13 s on 60 vCPUs (AMD EPYC).", "r²SCAN+rVV10 relaxation of a slab in our DFT code, 3 runs (36 to 78 atoms): 30 to 158 s each on 16 vCPUs (AMD EPYC).", "r²SCAN+rVV10 single point of a slab in our DFT code, 3 runs (36 to 78 atoms): 28 to 181 s each on 16 vCPUs (AMD EPYC)."]}